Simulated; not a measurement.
{"material": "Im-3m Nb(100) on Fm-3m PbS(100)", "family": "metals on semiconductors and insulators", "design": {"substrate": "PbS", "film": "Nb", "fit": 1}, "method": "One abrupt interface between two stoichiometric slabs in vacuum, at 0 K, with the film strained to the substrate. Indices are on the axes of each space group's standard setting. Each crystal was relaxed beforehand in r²SCAN+rVV10 in VASP. The learned potential PET-MAD ranked its faces and endings, and with D3 chose the arrangement, and but for magnetic metals and some other magnets set the film's thinning and inner displacements and each slab's far face, which DFT holds as they are. r²SCAN+rVV10 in our DFT code (PAW, 480 eV, dipole correction) relaxed up to 6 Å on each side of the interface, and the same atoms of each slab alone, for up to three pairs of endings. The values are those of the pair with the highest work of separation less the cost of its two cuts, which is the potential's less what the bare slabs gain in DFT. Band edges are those of the unstrained bulk crystals in HSE06, plus any spin–orbit shift, lined up by the atoms' potentials in each slab's middle, and followed to the interface along any field there. The spin–orbit shifts of PbS are HSE06's own, on that build. They're how far the whole zone's edges move, against the mean potential, when the coupling is turned on.", "check_against_measurements": {"summary": "The barriers were compared with published measurements on 249 pairs, whatever face was measured and with a pair's two barriers related by its measured gap, and were 0.45 eV off for electrons and 0.53 for holes (root mean square), with the largest misses on wide gaps. Their differences between two substrates under one metal beat predicting none, though for electrons only narrowly without the gaps of over 5 eV, but those between two metals on one substrate didn't: they were 0.44 eV off against 0.38, though 70% of those measured at 0.2 eV or more had the right sign. The works were compared with those of 62 pairs, mostly from liquid drops on ceramics or glass and then raised by 28% (the median by which the solid metals' calculated surface energies exceed their liquids' measured surface tensions), and were 0.76 J/m² too high on average, most of all on nitrides, SiC and diamond, and their differences were worse than predicting none (1.04 against 0.54 J/m²). The dipole is unchecked. Where two metals' barriers were calculated to differ by 0.65 eV or more, the measured difference was typically a third of that, so a ranking of metals is the calculation's, and may not hold in real contacts. The 25 electron barriers that were calculated at 0.6 eV or less, with 1.5 eV or more for holes, were 0.5 eV too low on average. About a fifth of the library was added after this comparison: most of its magnets, ordered alloys and semimetals, every crystal of over 24 atoms, and those with Pr, Nd or a noble gas. Eleven electron barriers with those metals, seven of them Cr's, were then 0.77 eV off, or 0.43 without Cr on BN, which was 2.2 eV too low. Three more were stopped unfinished.", "properties": {"electron barrier": {"bar": "missed, with an error in a change of substrate of 0.63 eV, against a bar of 0.40 and 1.31 for predicting no change", "least_change_taken_as_resolved": "0.65 eV"}, "hole barrier": {"bar": "missed, with an error in a change of substrate of 0.80 eV, against a bar of 0.40 and 1.71 for predicting no change", "least_change_taken_as_resolved": "0.8 eV"}}, "failed": {"a barrier's change between two metals on one substrate": "an error of 0.44 eV, against a bar of 0.40 and 0.38 for predicting no change", "work of separation": "an error in a change of 1.04 J/m², against a bar of 0.45 and 0.54 for predicting no change"}}, "known_limit": "Against measurements of liquid metals on crystals with a gap, this method's works of separation did worse than predicting no change. They are those of ideal, clean faces, and can be many times the measured ones, above all on diamond, SiC and nitrides. Our DFT code often warns that a k-mesh, which is shifted off Γ, lacks the crystal's symmetry. For 107 bulk crystals with that warning, the HSE06 gaps were within 0.1 eV of VASP's. Its effect on the slabs is untested.", "warnings": ["Nothing tests how far the two crystals would react in time, or whether this interface could be grown. Other faces, endings or oxygen contents can give very different values."], "caution": "Some of these results are doubtful; see the notes after them.", "substrate": {"formula": "PbS", "space_group": "Fm-3m", "lattice_lengths_A": [5.944, 5.944, 5.944], "face": "(100)", "cells_in_the_ending": 1, "outer_planes_before_relaxing": "PbS, PbS at 3.0 Å", "on_the_relaxed_bare_face": "each element's outermost atom lies at a depth of 0.0 Å for Pb and 0.0 Å for S", "hse06_gap_eV": 0.3, "r2scan_rvv10_gap_without_spin_orbit_coupling_eV": 0.59, "spin_orbit_coupling_included": true, "bare_ionisation_energy_eV": 4.4, "bare_electron_affinity_eV": 4.1}, "film": {"formula": "Nb", "space_group": "Im-3m", "lattice_lengths_A": [3.294, 3.294, 3.294], "face": "(100)", "cells_in_the_ending": 1, "outer_planes_before_relaxing": "Nb, Nb at 1.6 Å", "note": "The lattice lengths are the unstrained crystal's, and the bare levels the strained film's.", "bare_work_function_eV": 3.61}, "fit": "8 cells of Nb(100) on 5 of PbS(100), with [011] along [01-3], in 88.3 Å² and 136 atoms; the film is strained by +0.9% and +0.9% in the plane and −0.9% along its normal", "values": {"electron_barrier_eV": -0.04, "hole_barrier_eV": 0.34, "work_of_separation_J_per_m2": 2.56, "shortest_distance_across_A": 2.43, "interface_dipole_eV": -0.45}, "standard_errors": {}, "definitions": {"electron_barrier_eV": "The substrate's conduction edge less the Fermi level.", "hole_barrier_eV": "The Fermi level less the substrate's valence edge.", "work_of_separation_J_per_m2": "The energy to part the interface into two relaxed slabs, with the film still strained.", "shortest_distance_across_A": "The shortest distance between an atom of the substrate and one of the film.", "interface_dipole_eV": "How far joining raises the film's levels against the substrate's, from where a common vacuum level puts them."}, "search": ["the learned potential PET-MAD, with D3's dispersion, relaxed 32 placings, and has a work of separation of 2.68 J/m² for this one", "PbS ends, before relaxing and in one cell of its face, in PbS, PbS at 3.0 Å"], "other_endings": [], "bonding": "shortest distance across 2.43 Å (Nb–S, the film's atom first); contacts within 1.17 times their covalent radii and 0.7 Å of both atoms' shortest: Nb–S 14.7 per nm² at 2.43–2.67 Å, Nb–Pb 12.5 per nm² at 2.97–3.39 Å", "structure": {"cell_A": [[4.203, 8.407, 0.0], [-8.407, 4.203, 0.0], [0.0, 0.0, 46.08]], "symbols": "Pb S Pb S Pb S Pb S Pb S Pb S Pb S Pb S Pb S Pb S Pb S Pb S Pb S Pb S Pb S Pb S Pb S Pb S Pb S Pb S Pb S Pb S Pb S Pb S Pb S Pb S Pb S Pb S Pb S Pb S Pb S Pb S Pb S Pb S Pb S Pb S Pb S Pb S Pb S Pb S Nb Nb Nb Nb Nb Nb Nb Nb Nb Nb Nb Nb Nb Nb Nb Nb Nb Nb Nb Nb Nb Nb Nb Nb Nb Nb Nb Nb Nb Nb Nb Nb Nb Nb Nb Nb Nb Nb Nb Nb Nb Nb Nb Nb Nb Nb Nb Nb Nb Nb Nb Nb Nb Nb Nb Nb", "substrate_atoms": 80, "positions_from_the_learned_potential_A": [[-2.1, 6.31, 6.67], [-4.2, 4.21, 6.71], [-4.2, 4.2, 9.49], [-2.1, 6.3, 9.44], [-2.1, 6.3, 12.6], [-4.2, 4.2, 12.6], [-4.2, 4.2, 15.57], [-2.1, 6.3, 15.57], [-2.1, 6.3, 18.54], [-4.2, 4.2, 18.54], [-4.2, 4.2, 21.51], [-2.1, 6.3, 21.51], [-2.13, 6.28, 24.4], [-4.23, 4.24, 24.31], [-0.73, 9.94, 27.48], [-3.06, 3.84, 27.92], [-2.1, 10.51, 6.67], [-4.2, 8.41, 6.71], [-4.2, 8.4, 9.49], [-2.1, 10.51, 9.44], [-2.1, 10.51, 12.6], [-4.2, 8.41, 12.6], [-4.2, 8.41, 15.57], [-2.1, 10.51, 15.57], [-2.1, 10.51, 18.54], [-4.2, 8.41, 18.54], [-4.2, 8.41, 21.51], [-2.1, 10.51, 21.51], [-2.15, 10.49, 24.39], [-4.21, 8.45, 24.32], [-3.7, 6.35, 27.45], [-3.25, 9.29, 27.91], [-6.3, 6.31, 6.67], [-8.4, 4.21, 6.71], [-4.2, 12.61, 9.49], [-6.3, 6.3, 9.44], [-6.3, 6.3, 12.6], [0.0, 0.0, 12.6], [0.0, 0.0, 15.57], [-6.3, 6.3, 15.57], [-6.3, 6.3, 18.54], [0.0, 0.0, 18.54], [0.0, 0.0, 21.51], [-6.3, 6.3, 21.51], [-6.28, 6.24, 24.37], [0.02, 0.07, 24.36], [2.89, 6.97, 27.5], [-6.72, 4.56, 28.9], [2.11, 6.31, 6.67], [0.01, 4.21, 6.71], [0.0, 4.2, 9.49], [2.11, 6.3, 9.44], [2.1, 6.3, 12.6], [0.0, 4.2, 12.6], [0.0, 4.2, 15.57], [2.1, 6.3, 15.57], [2.1, 6.3, 18.54], [0.0, 4.2, 18.54], [0.0, 4.2, 21.51], [2.1, 6.3, 21.51], [2.07, 6.24, 24.36], [-0.02, 4.26, 24.33], [-0.11, 3.38, 27.42], [-6.01, 8.22, 27.89], [-2.1, 2.1, 6.67], [0.01, 8.41, 6.71], [0.0, 8.4, 9.49], [-2.1, 2.1, 9.44], [-2.1, 2.1, 12.6], [0.0, 8.41, 12.6], [0.0, 8.41, 15.57], [-2.1, 2.1, 15.57], [-2.1, 2.1, 18.54], [0.0, 8.41, 18.54], [0.0, 8.41, 21.51], [-2.1, 2.1, 21.51], [-2.13, 2.01, 24.41], [0.02, 8.44, 24.35], [-0.41, 6.65, 28.03], [-1.96, 1.07, 27.88], [1.7, 5.61, 39.41], [2.75, 7.72, 37.97], [0.65, 8.77, 36.32], [2.75, 7.72, 34.67], [0.65, 8.74, 33.02], [2.76, 7.68, 31.37], [0.81, 8.75, 29.77], [-0.4, 1.41, 39.41], [0.65, 3.52, 37.97], [-1.45, 4.57, 36.32], [0.65, 3.52, 34.67], [-1.46, 4.59, 33.03], [0.6, 3.48, 31.38], [-1.64, 4.56, 29.79], [-5.66, 6.66, 39.41], [-4.61, 8.77, 37.97], [1.7, 5.62, 36.32], [-4.6, 8.77, 34.67], [1.67, 5.61, 33.03], [-4.61, 8.76, 31.44], [1.67, 5.41, 29.79], [-2.51, 7.72, 39.41], [-1.45, 9.82, 37.97], [-3.55, 10.87, 36.32], [-1.45, 9.82, 34.67], [-3.57, 10.86, 33.04], [-1.42, 9.84, 31.38], [-3.48, 10.82, 29.78], [-3.56, 10.87, 39.41], [-6.71, 4.57, 37.97], [-0.4, 1.42, 36.32], [-6.71, 4.57, 34.67], [-0.41, 1.42, 33.05], [-6.72, 4.56, 31.53], [-0.46, 1.3, 29.8], [-4.61, 3.51, 39.41], [-3.55, 5.62, 37.97], [-5.65, 6.67, 36.32], [-3.55, 5.62, 34.67], [-5.66, 6.67, 33.05], [-3.58, 5.65, 31.38], [-5.74, 6.7, 29.78], [-1.46, 4.56, 39.41], [-0.4, 6.67, 37.97], [-2.5, 7.72, 36.32], [-0.4, 6.67, 34.67], [-2.48, 7.73, 33.02], [-0.41, 6.66, 31.37], [-2.5, 7.9, 29.78], [0.65, 8.77, 39.41], [-2.5, 2.47, 37.97], [-4.6, 3.52, 36.32], [-2.5, 2.47, 34.67], [-4.61, 3.51, 33.05], [-2.51, 2.46, 31.45], [-4.58, 3.61, 29.8]], "relaxed_positions_A": [[-2.1, 6.31, 6.67], [-4.2, 4.21, 6.71], [-4.2, 4.2, 9.49], [-2.1, 6.3, 9.44], [-2.1, 6.3, 12.6], [-4.2, 4.2, 12.6], [-4.2, 4.2, 15.57], [-2.1, 6.3, 15.57], [-2.1, 6.3, 18.54], [-4.2, 4.2, 18.54], [-4.2, 4.2, 21.51], [-2.1, 6.3, 21.51], [-2.12, 6.29, 24.38], [-4.23, 4.22, 24.33], [-0.78, 9.93, 27.47], [-3.0, 3.81, 27.88], [-2.1, 10.51, 6.67], [-4.2, 8.41, 6.71], [-4.2, 8.4, 9.49], [-2.1, 10.51, 9.44], [-2.1, 10.51, 12.6], [-4.2, 8.41, 12.6], [-4.2, 8.41, 15.57], [-2.1, 10.51, 15.57], [-2.1, 10.51, 18.54], [-4.2, 8.41, 18.54], [-4.2, 8.41, 21.51], [-2.1, 10.51, 21.51], [-2.18, 10.51, 24.36], [-4.2, 8.43, 24.33], [-3.7, 6.29, 27.46], [-3.26, 9.25, 27.9], [-6.3, 6.31, 6.67], [-8.4, 4.21, 6.71], [-4.2, 12.61, 9.49], [-6.3, 6.3, 9.44], [-6.3, 6.3, 12.6], [0.0, 0.0, 12.6], [0.0, 0.0, 15.57], [-6.3, 6.3, 15.57], [-6.3, 6.3, 18.54], [0.0, 0.0, 18.54], [0.0, 0.0, 21.51], [-6.3, 6.3, 21.51], [-6.28, 6.25, 24.37], [0.01, 0.05, 24.37], [2.9, 7.03, 27.52], [-6.71, 4.58, 28.8], [2.11, 6.31, 6.67], [0.01, 4.21, 6.71], [0.0, 4.2, 9.49], [2.11, 6.3, 9.44], [2.1, 6.3, 12.6], [0.0, 4.2, 12.6], [0.0, 4.2, 15.57], [2.1, 6.3, 15.57], [2.1, 6.3, 18.54], [0.0, 4.2, 18.54], [0.0, 4.2, 21.51], [2.1, 6.3, 21.51], [2.07, 6.26, 24.37], [-0.02, 4.26, 24.37], [-0.03, 3.38, 27.39], [-5.98, 8.24, 27.86], [-2.1, 2.1, 6.67], [0.01, 8.41, 6.71], [0.0, 8.4, 9.49], [-2.1, 2.1, 9.44], [-2.1, 2.1, 12.6], [0.0, 8.41, 12.6], [0.0, 8.41, 15.57], [-2.1, 2.1, 15.57], [-2.1, 2.1, 18.54], [0.0, 8.41, 18.54], [0.0, 8.41, 21.51], [-2.1, 2.1, 21.51], [-2.16, 2.03, 24.4], [0.01, 8.42, 24.38], [-0.42, 6.65, 28.0], [-2.0, 1.09, 27.84], [1.7, 5.6, 39.37], [2.75, 7.71, 37.93], [0.65, 8.76, 36.28], [2.75, 7.71, 34.63], [0.66, 8.75, 32.99], [2.76, 7.65, 31.31], [0.8, 8.72, 29.75], [-0.4, 1.4, 39.37], [0.65, 3.5, 37.93], [-1.45, 4.56, 36.28], [0.65, 3.5, 34.63], [-1.46, 4.56, 32.99], [0.6, 3.48, 31.34], [-1.6, 4.56, 29.76], [-5.66, 6.65, 39.37], [-4.61, 8.76, 37.93], [1.7, 5.61, 36.28], [-4.61, 8.76, 34.63], [1.69, 5.6, 32.99], [-4.6, 8.76, 31.4], [1.64, 5.41, 29.77], [-2.51, 7.7, 39.37], [-1.45, 9.81, 37.93], [-3.55, 10.86, 36.28], [-1.45, 9.81, 34.63], [-3.55, 10.86, 33.01], [-1.4, 9.83, 31.33], [-3.4, 10.85, 29.73], [-3.56, 10.85, 39.37], [-6.71, 4.55, 37.93], [-0.4, 1.4, 36.28], [-6.71, 4.56, 34.63], [-0.4, 1.4, 33.01], [-6.71, 4.56, 31.48], [-0.44, 1.25, 29.73], [-4.61, 3.5, 39.37], [-3.56, 5.6, 37.93], [-5.65, 6.66, 36.28], [-3.55, 5.61, 34.63], [-5.65, 6.65, 33.02], [-3.56, 5.65, 31.33], [-5.79, 6.68, 29.74], [-1.46, 4.55, 39.37], [-0.4, 6.66, 37.93], [-2.5, 7.71, 36.28], [-0.4, 6.66, 34.63], [-2.5, 7.71, 32.99], [-0.4, 6.65, 31.4], [-2.47, 7.88, 29.78], [0.65, 8.75, 39.37], [-2.5, 2.45, 37.93], [-4.6, 3.51, 36.28], [-2.5, 2.45, 34.63], [-4.61, 3.5, 33.01], [-2.5, 2.45, 31.39], [-4.58, 3.68, 29.73]], "largest_force_eV_per_A": 0.07}, "notes_on_the_results": {"warnings": ["Spin–orbit coupling may close or invert PbS's gap, so its edges may be out by a few tenths of an eV.", "A negative barrier's size isn't reliable, since the edges were corrected after the charge had settled, and the k-mesh misses the band's extremum. It means that there is little or no barrier, and that the other is about the gap.", "The joined cell has rearranged, moving an atom of Pb in PbS by 2.8 Å, and another search could end elsewhere.", "The crystals have begun to react or mix, and the values include that. These atoms have lost at least half of their shortest bonds to their own crystal, and are bonded to the other: 1 Pb of PbS (from S to Nb).", "The comparison with measurements had no search of the whole zone, and took every spin–orbit shift from r²SCAN, so it doesn't test how the edges of PbS are found here."]}, "run_times": ["structure search with the learned potential PET-MAD and D3 (136 atoms): 190 s on 16 vCPUs (Intel Xeon).", "r²SCAN+rVV10 potentials and edges of a bulk crystal in our DFT code (2 atoms): 5 s on 16 vCPUs (AMD EPYC).", "HSE06 band edges of a bulk crystal in our DFT code (2 atoms): 8 s on 16 vCPUs (AMD EPYC).", "r²SCAN+rVV10 relaxation of a slab in our DFT code, 3 runs (56 to 136 atoms): 22 to 352 s each on 16 vCPUs (AMD EPYC, Intel Xeon).", "r²SCAN+rVV10 single point of a slab in our DFT code (136 atoms): 303 s on 60 vCPUs (Intel Xeon).", "r²SCAN+rVV10 single point of a slab in our DFT code, 2 runs (56 to 80 atoms): 57 to 59 s each on 16 vCPUs (AMD EPYC).", "HSE06 band edges of PbS, at listed points and over the zone, in our DFT code (2 atoms): 9 s on 16 vCPUs (AMD EPYC).", "HSE06 band edges of PbS over the zone, without and with spin–orbit coupling, each started from r²SCAN, in our DFT code (2 atoms): 54 s on 16 vCPUs (Intel Xeon)."]}